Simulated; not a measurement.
{"material": "P6₃/mmc Nb₂AlC(0001) on R3m BaTiO₃(11-20)", "family": "metals on semiconductors and insulators", "design": {"substrate": "BaTiO3 R3m", "film": "Nb2AlC", "fit": 1}, "method": "One abrupt interface between two stoichiometric slabs in vacuum, at 0 K, with the film strained to the substrate. Indices are on the axes of each space group's standard setting. Each crystal was relaxed beforehand in r²SCAN+rVV10 in VASP. The learned potential PET-MAD ranked its faces and endings, and with D3 chose the arrangement, and but for magnetic metals and some other magnets set the film's thinning and inner displacements and each slab's far face, which DFT holds as they are. r²SCAN+rVV10 in our DFT code (PAW, 480 eV, dipole correction) relaxed up to 6 Å on each side of the interface, and the same atoms of each slab alone, for up to three pairs of endings. The values are those of the pair with the highest work of separation less the cost of its two cuts, which is the potential's less what the bare slabs gain in DFT. Band edges are those of the unstrained bulk crystals in HSE06, plus any spin–orbit shift from r²SCAN in VASP, lined up by the atoms' potentials in each slab's middle, and followed to the interface along any field there.", "check_against_measurements": {"summary": "The barriers were compared with published measurements on 249 pairs, whatever face was measured and with a pair's two barriers related by its measured gap, and were 0.45 eV off for electrons and 0.53 for holes (root mean square), with the largest misses on wide gaps. Their differences between two substrates under one metal beat predicting none, though for electrons only narrowly without the gaps of over 5 eV, but those between two metals on one substrate didn't: they were 0.44 eV off against 0.38, though 70% of those measured at 0.2 eV or more had the right sign. The works were compared with those of 62 pairs, mostly from liquid drops on ceramics or glass and then raised by 28% (the median by which the solid metals' calculated surface energies exceed their liquids' measured surface tensions), and were 0.76 J/m² too high on average, most of all on nitrides, SiC and diamond, and their differences were worse than predicting none (1.04 against 0.54 J/m²). The dipole is unchecked. Where two metals' barriers were calculated to differ by 0.65 eV or more, the measured difference was typically a third of that, so a ranking of metals is the calculation's, and may not hold in real contacts. The 25 electron barriers that were calculated at 0.6 eV or less, with 1.5 eV or more for holes, were 0.5 eV too low on average. About a fifth of the library was added after this comparison: most of its magnets, ordered alloys and semimetals, every crystal of over 24 atoms, and those with Pr, Nd or a noble gas. Eleven electron barriers with those metals, seven of them Cr's, were then 0.77 eV off, or 0.43 without Cr on BN, which was 2.2 eV too low. Three more were stopped unfinished.", "properties": {"electron barrier": {"bar": "missed, with an error in a change of substrate of 0.63 eV, against a bar of 0.40 and 1.31 for predicting no change", "least_change_taken_as_resolved": "0.65 eV"}, "hole barrier": {"bar": "missed, with an error in a change of substrate of 0.80 eV, against a bar of 0.40 and 1.71 for predicting no change", "least_change_taken_as_resolved": "0.8 eV"}}, "failed": {"a barrier's change between two metals on one substrate": "an error of 0.44 eV, against a bar of 0.40 and 0.38 for predicting no change", "work of separation": "an error in a change of 1.04 J/m², against a bar of 0.45 and 0.54 for predicting no change"}}, "known_limit": "Against measurements of liquid metals on crystals with a gap, this method's works of separation did worse than predicting no change. They are those of ideal, clean faces, and can be many times the measured ones, above all on diamond, SiC and nitrides.", "warnings": ["Nothing tests how far the two crystals would react in time, or whether this interface could be grown. Other faces, endings or oxygen contents can give very different values."], "caution": "Some of these results are doubtful; see the notes after them.", "substrate": {"formula": "BaTiO3", "space_group": "R3m", "lattice_lengths_A": [5.654, 5.654, 6.944], "face": "(11-20)", "cells_in_the_ending": 1, "outer_planes_before_relaxing": "O, BaTiO at 1.4 Å, O₂ at 2.8 Å (the cut goes through a plane of O₂, and leaves it partly filled, with O)", "on_the_relaxed_bare_face": "each element's outermost atom lies at a depth of 0.0 Å for O, 1.0 Å for Ba and 1.2 Å for Ti", "hse06_gap_eV": 3.67, "r2scan_rvv10_gap_without_spin_orbit_coupling_eV": 2.6, "spin_orbit_coupling_included": true, "bare_ionisation_energy_eV": 7.02, "bare_electron_affinity_eV": 3.35}, "film": {"formula": "Nb2AlC", "space_group": "P6_3/mmc", "lattice_lengths_A": [3.097, 3.097, 13.922], "face": "(0001)", "cells_in_the_ending": 1, "outer_planes_before_relaxing": "Nb, C at 1.3 Å, Nb at 2.5 Å", "on_the_relaxed_bare_face": "each element's outermost atom lies at a depth of 0.0 Å for Nb, 1.2 Å for C and 4.7 Å for Al", "note": "The lattice lengths are the unstrained crystal's, and the bare levels the strained film's.", "bare_work_function_eV": 4.84}, "fit": "11 cells of Nb₂AlC(0001) on 4 of BaTiO₃(11-20), with [5-4-10] along [1-10-1], in 90.7 Å² and 228 atoms; the film is strained by +2.8% and −3.4% in the plane and +0.5% along its normal", "values": {"electron_barrier_eV": 0.23, "hole_barrier_eV": 3.44, "work_of_separation_J_per_m2": 2.12, "shortest_distance_across_A": 2.1, "interface_dipole_eV": 1.26}, "standard_errors": {"electron_barrier_eV": 0.2, "hole_barrier_eV": 0.2, "interface_dipole_eV": 0.2}, "definitions": {"electron_barrier_eV": "The substrate's conduction edge less the Fermi level.", "hole_barrier_eV": "The Fermi level less the substrate's valence edge.", "work_of_separation_J_per_m2": "The energy to part the interface into two relaxed slabs, with the film still strained.", "shortest_distance_across_A": "The shortest distance between an atom of the substrate and one of the film.", "interface_dipole_eV": "How far joining raises the film's levels against the substrate's, from where a common vacuum level puts them.", "standard_errors": "Rough allowances for tied endings, a field in a slab, charge in r²SCAN's bands or a semimetal's gap on the k-mesh. They aren't statistical, and leave out the method's own error."}, "search": ["the learned potential PET-MAD, with D3's dispersion, relaxed 32 placings of 2 pairs of endings, and has a work of separation of 2.52 J/m² for this one", "BaTiO₃ ends, before relaxing and in one cell of its face, in O, BaTiO at 1.4 Å, O₂ at 2.8 Å (the cut goes through a plane of O₂, and leaves it partly filled, with O)", "Nb₂AlC ends, before relaxing and in one cell of its face, in Nb, C at 1.3 Å, Nb at 2.5 Å"], "other_endings": ["in the same DFT with Nb₂AlC ending in Al, Nb at 2.2 Å, which ranks 0.52 J/m² behind: electron barrier 0.24 eV, hole barrier 3.43 eV, dipole +0.68 eV and work of separation 1.61 J/m², with a bare work function of 4.27 eV for Nb₂AlC and Al–O nearest across (its joined cell's furthest atom, of O, moved 0.97 Å; less sure, for charge in r²SCAN's own bands)"], "bonding": "shortest distance across 2.10 Å (Nb–O, the film's atom first); contacts within 1.17 times their covalent radii and 0.7 Å of both atoms' shortest: Nb–O 15.4 per nm² at 2.10–2.64 Å", "structure": {"cell_A": [[8.003, 0.0, 0.0], [0.031, 11.329, 0.0], [0.0, 0.0, 46.08]], "symbols": "O Ba Ti O O O Ba Ti O O O Ba Ti O O O Ba Ti O O O Ba Ti O O O Ba Ti O O O Ba Ti O O O Ba Ti O O O Ba Ti O O O Ba Ti O O O Ba Ti O O O Ba Ti O O O Ba Ti O O O Ba Ti O O O Ba Ti O O O Ba Ti O O O Ba Ti O O O Ba Ti O O O Ba Ti O O O Ba Ti O O O Ba Ti O O O Ba Ti O O O Ba Ti O O O Ba Ti O O O Ba Ti O O O Ba Ti O O O Ba Ti O O O Ba Ti O O Al Nb C Nb Al Nb C Nb Al Nb C Nb Al Nb C Nb Al Nb C Nb Al Nb C Nb Al Nb C Nb Al Nb C Nb Al Nb C Nb Al Nb C Nb Al Nb C Nb Al Nb C Nb Al Nb C Nb Al Nb C Nb Al Nb C Nb Al Nb C Nb Al Nb C Nb Al Nb C Nb Al Nb C Nb Al Nb C Nb Al Nb C Nb Al Nb C Nb", "substrate_atoms": 140, "positions_from_the_learned_potential_A": [[1.98, 4.23, 6.7], [4.0, 5.64, 7.73], [2.0, 3.03, 7.95], [3.96, 2.67, 7.87], [1.97, 4.16, 9.37], [1.96, 1.24, 9.21], [4.01, 2.82, 10.73], [2.06, 0.08, 10.67], [3.94, 5.61, 10.68], [1.96, 1.34, 12.09], [1.97, 4.17, 12.13], [4.01, 5.66, 13.52], [2.05, 2.89, 13.52], [3.94, 2.77, 13.52], [1.97, 4.17, 14.92], [1.96, 1.34, 14.96], [4.01, 2.83, 16.35], [2.04, 0.05, 16.35], [3.95, 5.6, 16.35], [1.96, 1.34, 17.75], [1.97, 4.17, 17.78], [4.01, 5.66, 19.18], [2.05, 2.89, 19.18], [3.94, 2.77, 19.18], [1.98, 4.21, 20.61], [1.98, 1.35, 20.67], [4.0, 2.8, 21.94], [2.02, 11.3, 21.96], [3.98, 5.62, 22.02], [1.95, 1.35, 23.49], [1.93, 4.21, 23.47], [3.97, 5.57, 24.69], [2.16, 2.77, 24.72], [4.0, 2.71, 24.64], [2.46, 3.89, 26.38], [1.99, 9.9, 6.7], [4.01, 11.31, 7.73], [2.02, 8.7, 7.95], [3.98, 8.33, 7.87], [1.99, 9.82, 9.37], [1.97, 6.91, 9.21], [4.02, 8.49, 10.73], [2.07, 5.74, 10.67], [3.96, 11.28, 10.68], [1.98, 7.0, 12.09], [1.98, 9.83, 12.13], [4.03, 11.33, 13.52], [2.06, 8.55, 13.52], [3.96, 8.44, 13.52], [1.98, 9.83, 14.92], [1.98, 7.0, 14.96], [4.02, 8.49, 16.35], [2.05, 5.72, 16.35], [3.96, 11.27, 16.35], [1.98, 7.0, 17.75], [1.98, 9.83, 17.78], [4.03, 11.33, 19.18], [2.06, 8.55, 19.18], [3.96, 8.44, 19.18], [2.01, 9.86, 20.64], [1.99, 7.05, 20.66], [4.03, 8.45, 22.01], [1.98, 5.65, 21.95], [4.03, 11.27, 22.07], [1.98, 7.04, 23.54], [2.04, 9.84, 23.55], [4.04, 11.25, 24.77], [1.99, 8.42, 24.83], [3.76, 8.17, 25.42], [1.42, 9.99, 26.4], [5.98, 4.23, 6.7], [8.0, 5.64, 7.73], [6.01, 3.03, 7.95], [7.96, 2.67, 7.87], [5.97, 4.16, 9.37], [5.96, 1.24, 9.21], [8.01, 2.82, 10.73], [6.06, 0.08, 10.67], [7.94, 5.61, 10.68], [5.96, 1.34, 12.09], [5.97, 4.17, 12.13], [8.02, 5.66, 13.52], [6.05, 2.89, 13.52], [7.94, 2.77, 13.52], [5.97, 4.17, 14.92], [5.96, 1.34, 14.96], [8.01, 2.83, 16.35], [6.04, 0.05, 16.35], [7.95, 5.6, 16.35], [5.96, 1.34, 17.75], [5.97, 4.17, 17.78], [8.02, 5.66, 19.18], [6.05, 2.89, 19.18], [7.94, 2.77, 19.18], [5.99, 4.21, 20.6], [5.98, 1.35, 20.67], [8.0, 2.81, 21.97], [5.98, 0.02, 21.96], [7.99, 5.64, 22.01], [6.03, 1.36, 23.52], [6.02, 4.2, 23.4], [8.0, 5.52, 24.71], [5.96, 2.84, 24.78], [7.85, 2.85, 25.24], [5.94, 4.5, 26.24], [5.99, 9.9, 6.7], [8.01, 11.31, 7.73], [6.02, 8.7, 7.95], [7.98, 8.33, 7.87], [5.99, 9.82, 9.37], [5.97, 6.91, 9.21], [8.02, 8.49, 10.73], [6.07, 5.74, 10.67], [7.96, 11.28, 10.68], [5.98, 7.0, 12.09], [5.99, 9.83, 12.13], [8.03, 11.33, 13.52], [6.06, 8.55, 13.52], [7.96, 8.44, 13.52], [5.99, 9.83, 14.92], [5.98, 7.0, 14.96], [8.02, 8.49, 16.35], [6.06, 5.72, 16.35], [7.97, 11.27, 16.35], [5.98, 7.0, 17.75], [5.99, 9.83, 17.78], [8.03, 11.33, 19.18], [6.06, 8.55, 19.18], [7.96, 8.44, 19.18], [6.0, 9.87, 20.66], [5.99, 7.05, 20.68], [8.0, 8.45, 21.99], [5.99, 5.62, 21.97], [8.01, 11.24, 22.03], [5.97, 6.98, 23.63], [5.97, 9.77, 23.72], [0.01, 0.04, 24.67], [6.16, 8.33, 24.93], [8.02, 8.26, 25.13], [6.23, 11.05, 26.52], [6.27, 11.07, 39.38], [5.05, 1.1, 37.16], [4.6, 10.71, 35.92], [6.32, 11.05, 34.66], [5.09, 1.09, 32.42], [6.33, 11.05, 30.22], [4.6, 10.73, 29.01], [5.1, 1.06, 27.75], [0.43, 1.8, 39.38], [7.24, 3.16, 37.16], [6.76, 1.44, 35.92], [0.47, 1.78, 34.66], [7.28, 3.15, 32.42], [0.47, 1.8, 30.18], [6.76, 1.5, 28.93], [7.19, 3.19, 27.49], [3.34, 0.77, 39.38], [2.14, 2.13, 37.16], [1.66, 0.41, 35.92], [3.38, 0.75, 34.66], [2.18, 2.12, 32.42], [3.38, 0.78, 30.22], [1.67, 0.45, 29.0], [2.14, 2.2, 27.73], [7.71, 4.89, 39.38], [6.52, 6.25, 37.16], [6.04, 4.53, 35.92], [7.75, 4.87, 34.66], [6.56, 6.24, 32.42], [7.76, 4.86, 30.15], [6.06, 4.49, 28.95], [6.44, 6.19, 27.7], [2.62, 3.86, 39.38], [1.42, 5.22, 37.16], [0.94, 3.5, 35.92], [2.66, 3.84, 34.66], [1.47, 5.21, 32.42], [2.65, 3.87, 30.2], [0.91, 3.5, 28.89], [1.49, 5.21, 27.73], [5.52, 2.83, 39.38], [4.33, 4.19, 37.16], [3.85, 2.47, 35.92], [5.57, 2.81, 34.66], [4.37, 4.18, 32.42], [5.57, 2.82, 30.18], [3.83, 2.48, 28.96], [4.35, 4.14, 27.69], [6.99, 7.98, 39.38], [5.8, 9.34, 37.16], [5.32, 7.62, 35.92], [7.04, 7.96, 34.66], [5.84, 9.33, 32.42], [7.04, 7.94, 30.15], [5.3, 7.59, 28.91], [5.78, 9.38, 27.76], [1.9, 6.95, 39.38], [0.7, 8.31, 37.16], [0.23, 6.59, 35.92], [1.94, 6.93, 34.66], [0.75, 8.3, 32.42], [1.93, 6.94, 30.13], [0.18, 6.58, 28.89], [0.62, 8.25, 27.48], [4.8, 5.92, 39.38], [3.61, 7.28, 37.16], [3.13, 5.56, 35.92], [4.85, 5.9, 34.66], [3.65, 7.27, 32.42], [4.82, 5.9, 30.16], [3.16, 5.6, 28.87], [3.63, 7.41, 27.53], [1.18, 10.04, 39.38], [7.96, 0.07, 37.16], [7.51, 9.68, 35.92], [1.22, 10.02, 34.66], [8.0, 0.06, 32.42], [1.22, 9.99, 30.19], [7.52, 9.62, 28.93], [7.93, 0.05, 27.82], [4.09, 9.01, 39.38], [2.89, 10.37, 37.16], [2.41, 8.65, 35.92], [4.13, 8.99, 34.66], [2.93, 10.36, 32.42], [4.12, 8.96, 30.17], [2.38, 8.61, 28.86], [2.8, 10.41, 27.83]], "relaxed_positions_A": [[1.98, 4.23, 6.7], [4.0, 5.64, 7.73], [2.0, 3.03, 7.95], [3.96, 2.67, 7.87], [1.97, 4.16, 9.37], [1.96, 1.24, 9.21], [4.01, 2.82, 10.73], [2.06, 0.08, 10.67], [3.94, 5.61, 10.68], [1.96, 1.34, 12.09], [1.97, 4.17, 12.13], [4.01, 5.66, 13.52], [2.05, 2.89, 13.52], [3.94, 2.77, 13.52], [1.97, 4.17, 14.92], [1.96, 1.34, 14.96], [4.01, 2.83, 16.35], [2.04, 0.05, 16.35], [3.95, 5.6, 16.35], [1.96, 1.34, 17.75], [1.97, 4.17, 17.78], [4.01, 5.66, 19.18], [2.05, 2.89, 19.18], [3.94, 2.77, 19.18], [1.99, 4.2, 20.62], [1.98, 1.37, 20.68], [4.0, 2.81, 21.98], [2.0, 11.33, 21.96], [3.98, 5.63, 22.05], [1.92, 1.37, 23.58], [1.92, 4.19, 23.53], [3.97, 5.6, 24.74], [2.1, 2.82, 24.79], [3.97, 2.74, 24.79], [2.29, 3.89, 26.49], [1.99, 9.9, 6.7], [4.01, 11.31, 7.73], [2.02, 8.7, 7.95], [3.98, 8.33, 7.87], [1.99, 9.82, 9.37], [1.97, 6.91, 9.21], [4.02, 8.49, 10.73], [2.07, 5.74, 10.67], [3.96, 11.28, 10.68], [1.98, 7.0, 12.09], [1.98, 9.83, 12.13], [4.03, 11.33, 13.52], [2.06, 8.55, 13.52], [3.96, 8.44, 13.52], [1.98, 9.83, 14.92], [1.98, 7.0, 14.96], [4.02, 8.49, 16.35], [2.05, 5.72, 16.35], [3.96, 11.27, 16.35], [1.98, 7.0, 17.75], [1.98, 9.83, 17.78], [4.03, 11.33, 19.18], [2.06, 8.55, 19.18], [3.96, 8.44, 19.18], [2.01, 9.88, 20.63], [1.98, 7.04, 20.66], [4.01, 8.47, 21.96], [1.98, 5.66, 21.94], [4.02, 11.3, 22.08], [1.95, 7.0, 23.51], [1.99, 9.86, 23.54], [4.04, 11.26, 24.76], [1.97, 8.45, 24.72], [4.07, 8.4, 24.7], [2.33, 8.95, 26.52], [5.98, 4.23, 6.7], [8.0, 5.64, 7.73], [6.01, 3.03, 7.95], [7.96, 2.67, 7.87], [5.97, 4.16, 9.37], [5.96, 1.24, 9.21], [8.01, 2.82, 10.73], [6.06, 0.08, 10.67], [7.94, 5.61, 10.68], [5.96, 1.34, 12.09], [5.97, 4.17, 12.13], [8.02, 5.66, 13.52], [6.05, 2.89, 13.52], [7.94, 2.77, 13.52], [5.97, 4.17, 14.92], [5.96, 1.34, 14.96], [8.01, 2.83, 16.35], [6.04, 0.05, 16.35], [7.95, 5.6, 16.35], [5.96, 1.34, 17.75], [5.97, 4.17, 17.78], [8.02, 5.66, 19.18], [6.05, 2.89, 19.18], [7.94, 2.77, 19.18], [5.98, 4.21, 20.61], [5.98, 1.38, 20.68], [8.0, 2.81, 21.99], [5.99, -0.0, 21.96], [7.99, 5.61, 22.01], [6.05, 1.41, 23.6], [6.0, 4.23, 23.48], [7.99, 5.6, 24.77], [5.99, 2.87, 24.8], [7.83, 2.92, 25.27], [5.82, 4.55, 26.36], [5.99, 9.9, 6.7], [8.01, 11.31, 7.73], [6.02, 8.7, 7.95], [7.98, 8.33, 7.87], [5.99, 9.82, 9.37], [5.97, 6.91, 9.21], [8.02, 8.49, 10.73], [6.07, 5.74, 10.67], [7.96, 11.28, 10.68], [5.98, 7.0, 12.09], [5.99, 9.83, 12.13], [8.03, 11.33, 13.52], [6.06, 8.55, 13.52], [7.96, 8.44, 13.52], [5.99, 9.83, 14.92], [5.98, 7.0, 14.96], [8.02, 8.49, 16.35], [6.06, 5.72, 16.35], [7.97, 11.27, 16.35], [5.98, 7.0, 17.75], [5.99, 9.83, 17.78], [8.03, 11.33, 19.18], [6.06, 8.55, 19.18], [7.96, 8.44, 19.18], [6.01, 9.89, 20.63], [5.99, 7.05, 20.67], [8.0, 8.47, 21.97], [6.01, 5.63, 21.94], [8.02, 11.28, 22.04], [6.09, 7.02, 23.56], [6.08, 9.87, 23.55], [-0.02, -0.02, 24.77], [5.94, 8.42, 24.72], [8.07, 8.49, 25.13], [6.08, 11.04, 26.61], [6.14, 11.14, 39.56], [4.91, 1.17, 37.33], [4.46, 10.78, 36.09], [6.18, 11.13, 34.84], [4.96, 1.16, 32.6], [6.14, 11.13, 30.39], [4.42, 10.78, 29.13], [4.95, 1.14, 27.9], [0.29, 1.87, 39.56], [7.1, 3.23, 37.33], [6.62, 1.51, 36.09], [0.33, 1.86, 34.84], [7.14, 3.22, 32.6], [0.3, 1.88, 30.36], [6.59, 1.56, 29.11], [7.01, 3.29, 27.67], [3.2, 0.84, 39.56], [2.0, 2.2, 37.33], [1.53, 0.48, 36.09], [3.24, 0.83, 34.84], [2.05, 2.19, 32.6], [3.22, 0.86, 30.37], [1.5, 0.5, 29.17], [1.97, 2.21, 27.91], [7.58, 4.96, 39.56], [6.38, 6.32, 37.33], [5.9, 4.6, 36.09], [7.62, 4.95, 34.84], [6.42, 6.31, 32.6], [7.59, 4.95, 30.3], [5.89, 4.61, 29.09], [6.31, 6.3, 27.83], [2.48, 3.93, 39.56], [1.29, 5.29, 37.33], [0.81, 3.57, 36.09], [2.52, 3.92, 34.84], [1.33, 5.28, 32.6], [2.48, 3.93, 30.37], [0.76, 3.57, 29.05], [1.33, 5.28, 27.89], [5.39, 2.9, 39.56], [4.19, 4.26, 37.33], [3.72, 2.54, 36.09], [5.43, 2.89, 34.84], [4.24, 4.25, 32.6], [5.4, 2.91, 30.33], [3.68, 2.57, 29.09], [4.18, 4.27, 27.87], [6.86, 8.05, 39.56], [5.66, 9.41, 37.33], [5.18, 7.69, 36.09], [6.9, 8.04, 34.84], [5.7, 9.4, 32.6], [6.88, 8.02, 30.32], [5.15, 7.67, 29.08], [5.66, 9.44, 27.92], [1.76, 7.02, 39.56], [0.57, 8.38, 37.33], [0.09, 6.66, 36.09], [1.8, 7.01, 34.84], [0.61, 8.37, 32.6], [1.76, 7.0, 30.33], [0.04, 6.68, 29.02], [0.55, 8.36, 27.72], [4.67, 5.99, 39.56], [3.47, 7.35, 37.33], [3.0, 5.63, 36.09], [4.71, 5.98, 34.84], [3.52, 7.34, 32.6], [4.67, 5.97, 30.34], [3.0, 5.66, 29.06], [3.41, 7.49, 27.82], [1.04, 10.11, 39.56], [7.82, 0.14, 37.33], [7.37, 9.75, 36.09], [1.08, 10.1, 34.84], [7.86, 0.13, 32.6], [1.04, 10.1, 30.36], [7.36, 9.73, 29.09], [7.76, 0.18, 27.99], [3.95, 9.08, 39.56], [2.75, 10.44, 37.33], [2.28, 8.72, 36.09], [3.99, 9.07, 34.84], [2.8, 10.43, 32.6], [3.97, 9.04, 30.36], [2.21, 8.73, 29.14], [2.67, 10.46, 27.94]], "largest_force_eV_per_A": 0.089}, "notes_on_the_results": {"warnings": ["BaTiO₃'s bare levels, and so the dipole, are those of its partly filled plane, and may be far from a real surface's. So may the line-up, where the crystals hardly bond.", "The Fermi level has reached r²SCAN's own conduction band, whose carriers hold it back, so the barriers are less sure. The edges are read just behind the relaxed atoms.", "The joined cell has rearranged, moving an atom of O in BaTiO₃ by 1.3 Å, and another search could end elsewhere.", "The crystals have begun to react or mix, and the values include that. These atoms have lost at least half of their shortest bonds to their own crystal, and are bonded to the other: 1 O of BaTiO₃ (from Ti to Nb)."]}, "run_times": ["structure search with the learned potential PET-MAD and D3 (228 atoms): 554 s on 16 vCPUs (AMD EPYC).", "r²SCAN+rVV10 potentials and edges of a bulk crystal in our DFT code (5 atoms): 8 s on 16 vCPUs (Intel Xeon).", "HSE06 band edges of a bulk crystal in our DFT code (5 atoms): 6 s on 16 vCPUs (AMD EPYC).", "r²SCAN+rVV10 relaxation of a slab in our DFT code, 5 runs (88 to 228 atoms): 73 to 3,025 s each on 16 vCPUs (Intel Xeon).", "r²SCAN+rVV10 single point of a slab in our DFT code, 2 runs (228 atoms): 285 to 544 s each on 60 vCPUs (AMD EPYC, Intel Xeon).", "r²SCAN+rVV10 single point of a slab in our DFT code, 3 runs (88 to 140 atoms): 115 to 514 s each on 16 vCPUs (Intel Xeon)."]}